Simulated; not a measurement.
{"material": "Pnnm NiSb₂(010) on Pbca HfO₂(011)", "family": "metals on semiconductors and insulators", "design": {"substrate": "HfO2 Pbca", "film": "NiSb2", "fit": 1}, "method": "One abrupt interface between two stoichiometric slabs in vacuum, at 0 K, with the film strained to the substrate. Indices are on the axes of each space group's standard setting. Each crystal was relaxed beforehand in r²SCAN+rVV10 in VASP. The learned potential PET-MAD ranked its faces and endings, and with D3 chose the arrangement, and but for magnetic metals and some other magnets set the film's thinning and inner displacements and each slab's far face, which DFT holds as they are. r²SCAN+rVV10 in our DFT code (PAW, 480 eV, dipole correction) relaxed up to 6 Å on each side of the interface, and the same atoms of each slab alone, for up to three pairs of endings. The values are those of the pair with the highest work of separation less the cost of its two cuts, which is the potential's less what the bare slabs gain in DFT. Band edges are those of the unstrained bulk crystals in HSE06, plus any spin–orbit shift from r²SCAN in VASP, lined up by the atoms' potentials in each slab's middle, and followed to the interface along any field there.", "check_against_measurements": {"summary": "The barriers were compared with published measurements on 249 pairs, whatever face was measured and with a pair's two barriers related by its measured gap, and were 0.45 eV off for electrons and 0.53 for holes (root mean square), with the largest misses on wide gaps. Their differences between two substrates under one metal beat predicting none, though for electrons only narrowly without the gaps of over 5 eV, but those between two metals on one substrate didn't: they were 0.44 eV off against 0.38, though 70% of those measured at 0.2 eV or more had the right sign. The works were compared with those of 62 pairs, mostly from liquid drops on ceramics or glass and then raised by 28% (the median by which the solid metals' calculated surface energies exceed their liquids' measured surface tensions), and were 0.76 J/m² too high on average, most of all on nitrides, SiC and diamond, and their differences were worse than predicting none (1.04 against 0.54 J/m²). The dipole is unchecked. Where two metals' barriers were calculated to differ by 0.65 eV or more, the measured difference was typically a third of that, so a ranking of metals is the calculation's, and may not hold in real contacts. The 25 electron barriers that were calculated at 0.6 eV or less, with 1.5 eV or more for holes, were 0.5 eV too low on average. About a fifth of the library was added after this comparison: most of its magnets, ordered alloys and semimetals, every crystal of over 24 atoms, and those with Pr, Nd or a noble gas. Eleven electron barriers with those metals, seven of them Cr's, were then 0.77 eV off, or 0.43 without Cr on BN, which was 2.2 eV too low. Three more were stopped unfinished.", "properties": {"electron barrier": {"bar": "missed, with an error in a change of substrate of 0.63 eV, against a bar of 0.40 and 1.31 for predicting no change", "least_change_taken_as_resolved": "0.65 eV"}, "hole barrier": {"bar": "missed, with an error in a change of substrate of 0.80 eV, against a bar of 0.40 and 1.71 for predicting no change", "least_change_taken_as_resolved": "0.8 eV"}}, "failed": {"a barrier's change between two metals on one substrate": "an error of 0.44 eV, against a bar of 0.40 and 0.38 for predicting no change", "work of separation": "an error in a change of 1.04 J/m², against a bar of 0.45 and 0.54 for predicting no change"}}, "known_limit": "Against measurements of liquid metals on crystals with a gap, this method's works of separation did worse than predicting no change. They are those of ideal, clean faces, and can be many times the measured ones, above all on diamond, SiC and nitrides.", "warnings": ["Nothing tests how far the two crystals would react in time, or whether this interface could be grown. Other faces, endings or oxygen contents can give very different values."], "substrate": {"formula": "HfO2", "space_group": "Pbca", "lattice_lengths_A": [5.037, 9.968, 5.214], "face": "(011)", "cells_in_the_ending": 1, "outer_planes_before_relaxing": "HfO, HfO₂ at 0.4 Å, O₃ at 0.8 Å, HfO at 1.2 Å", "on_the_relaxed_bare_face": "each element's outermost atom lies at a depth of 0.0 Å for O and 0.7 Å for Hf", "hse06_gap_eV": 6.01, "r2scan_rvv10_gap_without_spin_orbit_coupling_eV": 4.88, "spin_orbit_coupling_included": true, "bare_ionisation_energy_eV": 7.67, "bare_electron_affinity_eV": 1.66}, "film": {"formula": "NiSb2", "space_group": "Pnnm", "lattice_lengths_A": [5.172, 6.294, 3.848], "face": "(010)", "cells_in_the_ending": 1, "outer_planes_before_relaxing": "Sb, Ni at 0.9 Å, Sb at 1.8 Å", "on_the_relaxed_bare_face": "each element's outermost atom lies at a depth of 0.0 Å for Sb and 1.2 Å for Ni", "note": "The lattice lengths are the unstrained crystal's, and the bare levels the strained film's.", "bare_work_function_eV": 4.91}, "fit": "3 cells of NiSb₂(010) on 1 of HfO₂(011), with [100] along [100], in 56.7 Å² and 132 atoms; the film is strained by −2.6% and −2.6% in the plane and +2.1% along its normal", "values": {"electron_barrier_eV": 2.41, "hole_barrier_eV": 3.6, "work_of_separation_J_per_m2": 0.7, "shortest_distance_across_A": 2.09, "interface_dipole_eV": 0.85}, "standard_errors": {}, "definitions": {"electron_barrier_eV": "The substrate's conduction edge less the Fermi level.", "hole_barrier_eV": "The Fermi level less the substrate's valence edge.", "work_of_separation_J_per_m2": "The energy to part the interface into two relaxed slabs, with the film still strained.", "shortest_distance_across_A": "The shortest distance between an atom of the substrate and one of the film.", "interface_dipole_eV": "How far joining raises the film's levels against the substrate's, from where a common vacuum level puts them."}, "search": ["the learned potential PET-MAD, with D3's dispersion, relaxed 32 placings, and has a work of separation of 0.75 J/m² for this one", "HfO₂ ends, before relaxing and in one cell of its face, in HfO, HfO₂ at 0.4 Å, O₃ at 0.8 Å, HfO at 1.2 Å", "NiSb₂ ends, before relaxing and in one cell of its face, in Sb, Ni at 0.9 Å, Sb at 1.8 Å"], "other_endings": [], "bonding": "shortest distance across 2.09 Å (Sb–O, the film's atom first); contacts within 1.17 times their covalent radii and 0.7 Å of both atoms' shortest: Sb–O 1.8 per nm² at 2.09 Å, Sb–Hf 3.5 per nm² at 3.06–3.11 Å", "structure": {"cell_A": [[5.037, 0.0, 0.0], [0.0, 11.249, 0.0], [0.0, 0.0, 44.8]], "symbols": "Hf O Hf O O O O O O Hf O Hf Hf O Hf O O O O O O Hf O Hf Hf O Hf O O O O O O Hf O Hf Hf O Hf O O O O O O Hf O Hf Hf O Hf O O O O O O Hf O Hf Hf O Hf O O O O O O Hf O Hf Hf O Hf O O O O O O Hf O Hf Hf O Hf O O O O O O Hf O Hf Sb Ni Sb Sb Ni Sb Sb Ni Sb Sb Ni Sb Sb Ni Sb Sb Ni Sb Sb Ni Sb Sb Ni Sb Sb Ni Sb Sb Ni Sb Sb Ni Sb Sb Ni Sb", "substrate_atoms": 96, "positions_from_the_learned_potential_A": [[4.28, 10.66, 7.41], [0.53, 0.67, 6.62], [1.38, 4.96, 7.32], [2.39, 6.56, 6.76], [2.56, 3.29, 7.4], [0.1, 3.3, 7.52], [2.68, 9.3, 7.69], [0.12, 8.84, 7.55], [4.64, 5.66, 7.96], [3.68, 7.47, 8.0], [3.07, 0.69, 8.33], [1.3, 1.78, 8.1], [3.85, 3.84, 8.99], [2.06, 5.07, 9.15], [1.35, 9.25, 9.3], [0.37, 11.08, 9.1], [0.03, 7.66, 9.76], [2.56, 7.58, 9.78], [0.06, 2.3, 9.86], [2.56, 2.43, 10.04], [3.1, 10.03, 10.29], [3.75, 0.72, 10.35], [4.47, 5.0, 10.63], [1.21, 6.14, 10.69], [3.83, 8.39, 11.38], [0.64, 9.46, 11.37], [1.23, 2.57, 11.7], [1.88, 4.49, 11.81], [2.51, 0.84, 12.01], [5.02, 0.79, 12.12], [2.51, 6.88, 12.23], [5.02, 6.82, 12.34], [4.37, 3.17, 12.56], [3.75, 5.11, 12.63], [3.18, 9.52, 12.93], [1.29, 10.56, 12.96], [3.75, 1.52, 13.7], [1.86, 2.56, 13.72], [1.29, 6.97, 14.02], [0.66, 8.91, 14.1], [0.01, 5.26, 14.32], [2.53, 5.2, 14.43], [0.01, 0.05, 14.54], [2.53, 11.24, 14.65], [3.18, 7.59, 14.87], [3.81, 9.52, 14.94], [4.37, 2.69, 15.24], [1.23, 3.73, 15.27], [3.81, 5.94, 16.01], [0.66, 6.98, 16.03], [1.23, 0.14, 16.33], [1.86, 2.08, 16.41], [2.51, 9.67, 16.63], [5.02, 9.62, 16.74], [2.51, 4.47, 16.85], [5.02, 4.41, 16.96], [4.37, 0.75, 17.18], [3.75, 2.69, 17.25], [3.18, 7.11, 17.55], [1.29, 8.15, 17.58], [3.75, 10.35, 18.32], [1.86, 0.14, 18.34], [1.29, 4.56, 18.64], [0.66, 6.49, 18.72], [0.01, 2.84, 18.94], [2.53, 2.78, 19.05], [0.01, 8.88, 19.16], [2.55, 8.81, 19.26], [3.14, 5.18, 19.53], [3.81, 7.1, 19.56], [4.41, 0.21, 19.9], [1.21, 1.27, 19.87], [3.8, 3.53, 20.6], [0.57, 4.63, 20.68], [1.29, 8.96, 20.93], [1.97, 10.89, 20.97], [2.5, 7.24, 21.24], [5.01, 7.34, 21.39], [2.48, 2.07, 21.46], [5.01, 2.01, 21.54], [4.69, 9.8, 22.17], [3.72, 0.37, 21.97], [2.97, 4.49, 22.25], [1.23, 5.8, 22.26], [3.79, 7.93, 23.08], [2.01, 9.02, 22.94], [1.31, 2.18, 23.18], [0.42, 3.99, 23.45], [4.96, 0.79, 23.73], [2.4, 0.44, 23.54], [4.97, 6.38, 23.73], [2.51, 6.44, 23.78], [2.69, 3.02, 24.63], [3.71, 4.8, 24.1], [4.52, 9.0, 24.63], [0.89, 10.26, 24.01], [0.32, 0.61, 38.18], [1.5, 2.49, 36.99], [3.07, 0.61, 36.43], [0.39, 2.49, 34.83], [4.01, 0.62, 33.95], [2.58, 2.49, 33.04], [0.05, 0.62, 31.66], [1.49, 2.48, 30.74], [2.91, 0.61, 29.83], [0.48, 2.43, 28.32], [4.0, 0.51, 27.61], [2.86, 2.48, 26.62], [0.32, 4.36, 38.18], [1.5, 6.24, 36.99], [3.07, 4.36, 36.43], [0.39, 6.24, 34.83], [4.01, 4.37, 33.95], [2.58, 6.24, 33.04], [0.06, 4.36, 31.66], [1.48, 6.24, 30.76], [2.91, 4.36, 29.86], [0.48, 6.27, 28.34], [4.05, 4.35, 27.69], [2.84, 6.28, 26.7], [0.32, 8.11, 38.18], [1.5, 9.99, 36.99], [3.07, 8.11, 36.43], [0.39, 9.99, 34.83], [4.01, 8.12, 33.95], [2.58, 9.99, 33.04], [0.07, 8.12, 31.68], [1.49, 10.0, 30.77], [2.91, 8.12, 29.91], [0.53, 9.99, 28.38], [4.0, 8.18, 27.73], [2.66, 9.94, 26.5]], "relaxed_positions_A": [[4.28, 10.66, 7.41], [0.53, 0.67, 6.62], [1.38, 4.96, 7.32], [2.39, 6.56, 6.76], [2.56, 3.29, 7.4], [0.1, 3.3, 7.52], [2.68, 9.3, 7.69], [0.12, 8.84, 7.55], [4.64, 5.66, 7.96], [3.68, 7.47, 8.0], [3.07, 0.69, 8.33], [1.3, 1.78, 8.1], [3.85, 3.84, 8.99], [2.06, 5.07, 9.15], [1.35, 9.25, 9.3], [0.37, 11.08, 9.1], [0.03, 7.66, 9.76], [2.56, 7.58, 9.78], [0.06, 2.3, 9.86], [2.56, 2.43, 10.04], [3.1, 10.03, 10.29], [3.75, 0.72, 10.35], [4.47, 5.0, 10.63], [1.21, 6.14, 10.69], [3.83, 8.39, 11.38], [0.64, 9.46, 11.37], [1.23, 2.57, 11.7], [1.88, 4.49, 11.81], [2.51, 0.84, 12.01], [5.02, 0.79, 12.12], [2.51, 6.88, 12.23], [5.02, 6.82, 12.34], [4.37, 3.17, 12.56], [3.75, 5.11, 12.63], [3.18, 9.52, 12.93], [1.29, 10.56, 12.96], [3.75, 1.52, 13.7], [1.86, 2.56, 13.72], [1.29, 6.97, 14.02], [0.66, 8.91, 14.1], [0.01, 5.26, 14.32], [2.53, 5.2, 14.43], [0.01, 0.05, 14.54], [2.53, 11.24, 14.65], [3.18, 7.59, 14.87], [3.81, 9.52, 14.94], [4.37, 2.69, 15.24], [1.23, 3.73, 15.27], [3.81, 5.94, 16.01], [0.66, 6.98, 16.03], [1.23, 0.14, 16.33], [1.86, 2.08, 16.41], [2.51, 9.67, 16.63], [5.02, 9.62, 16.74], [2.51, 4.47, 16.85], [5.02, 4.41, 16.96], [4.37, 0.75, 17.18], [3.75, 2.69, 17.25], [3.18, 7.11, 17.55], [1.29, 8.15, 17.58], [3.75, 10.35, 18.32], [1.86, 0.14, 18.34], [1.29, 4.56, 18.64], [0.66, 6.49, 18.72], [0.01, 2.84, 18.94], [2.53, 2.78, 19.05], [0.01, 8.88, 19.16], [2.55, 8.82, 19.25], [3.16, 5.17, 19.51], [3.81, 7.1, 19.57], [4.4, 0.23, 19.89], [1.22, 1.28, 19.88], [3.8, 3.53, 20.61], [0.58, 4.62, 20.67], [1.28, 8.96, 20.93], [1.95, 10.89, 20.97], [2.49, 7.24, 21.22], [5.0, 7.32, 21.39], [2.48, 2.06, 21.46], [5.02, 2.01, 21.53], [4.67, 9.79, 22.13], [3.72, 0.36, 21.97], [2.97, 4.47, 22.26], [1.22, 5.79, 22.27], [3.78, 7.93, 23.08], [1.99, 9.01, 22.93], [1.32, 2.18, 23.19], [0.41, 3.99, 23.42], [4.97, 0.78, 23.72], [2.4, 0.43, 23.54], [4.96, 6.39, 23.73], [2.51, 6.42, 23.75], [2.63, 3.04, 24.65], [3.72, 4.8, 24.12], [4.5, 9.01, 24.6], [0.89, 10.26, 24.03], [0.31, 0.6, 38.24], [1.5, 2.47, 37.05], [3.06, 0.6, 36.48], [0.38, 2.48, 34.89], [4.0, 0.6, 34.01], [2.57, 2.48, 33.09], [0.04, 0.61, 31.72], [1.49, 2.45, 30.79], [2.91, 0.58, 29.85], [0.51, 2.41, 28.34], [4.03, 0.46, 27.63], [2.94, 2.46, 26.64], [0.31, 4.35, 38.24], [1.5, 6.22, 37.05], [3.06, 4.35, 36.48], [0.38, 6.23, 34.89], [4.0, 4.35, 34.01], [2.57, 6.23, 33.09], [0.05, 4.33, 31.71], [1.48, 6.23, 30.82], [2.9, 4.35, 29.88], [0.49, 6.27, 28.37], [4.08, 4.35, 27.72], [2.85, 6.28, 26.71], [0.31, 8.1, 38.24], [1.5, 9.97, 37.05], [3.06, 8.1, 36.48], [0.38, 9.98, 34.89], [4.0, 8.1, 34.01], [2.57, 9.98, 33.09], [0.06, 8.1, 31.75], [1.49, 9.99, 30.83], [2.9, 8.11, 29.96], [0.57, 9.96, 28.44], [4.01, 8.18, 27.78], [2.65, 9.91, 26.51]], "largest_force_eV_per_A": 0.022}, "run_times": ["structure search with the learned potential PET-MAD and D3 (132 atoms): 340 s on 16 vCPUs (AMD EPYC).", "r²SCAN+rVV10 potentials and edges of a bulk crystal in our DFT code (24 atoms): 12 s on 16 vCPUs (Intel Xeon).", "HSE06 band edges of a bulk crystal in our DFT code (24 atoms): 25 s on 60 vCPUs (AMD EPYC).", "r²SCAN+rVV10 relaxation of a slab in our DFT code, 3 runs (36 to 132 atoms): 120 to 648 s each on 16 vCPUs (AMD EPYC).", "r²SCAN+rVV10 single point of a slab in our DFT code, 3 runs (36 to 132 atoms): 43 to 722 s each on 16 vCPUs (AMD EPYC, Intel Xeon)."]}